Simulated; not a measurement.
{"material": "R-3m Bi(0001) on P2₁/c GeS₂(001)", "family": "metals on semiconductors and insulators", "design": {"substrate": "GeS2", "film": "Bi", "fit": 1}, "method": "One abrupt interface between two stoichiometric slabs in vacuum, at 0 K, with the film strained to the substrate. Indices are on the axes of each space group's standard setting. Each crystal was relaxed beforehand in r²SCAN+rVV10 in VASP. The learned potential PET-MAD ranked its faces and endings, and with D3 chose the arrangement, and but for magnetic metals and some other magnets set the film's thinning and inner displacements and each slab's far face, which DFT holds as they are. r²SCAN+rVV10 in our DFT code (PAW, 480 eV, dipole correction) relaxed up to 6 Å on each side of the interface, and the same atoms of each slab alone, for up to three pairs of endings. The values are those of the pair with the highest work of separation less the cost of its two cuts, which is the potential's less what the bare slabs gain in DFT. Band edges are those of the unstrained bulk crystals in HSE06, plus any spin–orbit shift from r²SCAN in VASP, lined up by the atoms' potentials in each slab's middle, and followed to the interface along any field there.", "check_against_measurements": {"summary": "The barriers were compared with published measurements on 249 pairs, whatever face was measured and with a pair's two barriers related by its measured gap, and were 0.45 eV off for electrons and 0.53 for holes (root mean square), with the largest misses on wide gaps. Their differences between two substrates under one metal beat predicting none, though for electrons only narrowly without the gaps of over 5 eV, but those between two metals on one substrate didn't: they were 0.44 eV off against 0.38, though 70% of those measured at 0.2 eV or more had the right sign. The works were compared with those of 62 pairs, mostly from liquid drops on ceramics or glass and then raised by 28% (the median by which the solid metals' calculated surface energies exceed their liquids' measured surface tensions), and were 0.76 J/m² too high on average, most of all on nitrides, SiC and diamond, and their differences were worse than predicting none (1.04 against 0.54 J/m²). The dipole is unchecked. Where two metals' barriers were calculated to differ by 0.65 eV or more, the measured difference was typically a third of that, so a ranking of metals is the calculation's, and may not hold in real contacts. The 25 electron barriers that were calculated at 0.6 eV or less, with 1.5 eV or more for holes, were 0.5 eV too low on average. About a fifth of the library was added after this comparison: most of its magnets, ordered alloys and semimetals, every crystal of over 24 atoms, and those with Pr, Nd or a noble gas. Eleven electron barriers with those metals, seven of them Cr's, were then 0.77 eV off, or 0.43 without Cr on BN, which was 2.2 eV too low. Three more were stopped unfinished.", "properties": {"electron barrier": {"bar": "missed, with an error in a change of substrate of 0.63 eV, against a bar of 0.40 and 1.31 for predicting no change", "least_change_taken_as_resolved": "0.65 eV"}, "hole barrier": {"bar": "missed, with an error in a change of substrate of 0.80 eV, against a bar of 0.40 and 1.71 for predicting no change", "least_change_taken_as_resolved": "0.8 eV"}}, "failed": {"a barrier's change between two metals on one substrate": "an error of 0.44 eV, against a bar of 0.40 and 0.38 for predicting no change", "work of separation": "an error in a change of 1.04 J/m², against a bar of 0.45 and 0.54 for predicting no change"}}, "known_limit": "Against measurements of liquid metals on crystals with a gap, this method's works of separation did worse than predicting no change. They are those of ideal, clean faces, and can be many times the measured ones, above all on diamond, SiC and nitrides.", "warnings": ["Only those faces of GeS₂ that have small cells were tried, so it may have one of lower energy.", "Nothing tests how far the two crystals would react in time, or whether this interface could be grown. Other faces, endings or oxygen contents can give very different values."], "caution": "Some of these results are doubtful; see the notes after them.", "substrate": {"formula": "GeS2", "space_group": "P2_1/c", "lattice_lengths_A": [6.717, 16.117, 11.461], "face": "(001)", "cells_in_the_ending": 1, "outer_planes_before_relaxing": "S₅, S at 0.5 Å, Ge₄S₂ at 1.3 Å, Ge₄S₂ at 2.2 Å", "on_the_relaxed_bare_face": "each element's outermost atom lies at a depth of 0.0 Å for S and 1.3 Å for Ge", "hse06_gap_eV": 3.46, "r2scan_rvv10_gap_without_spin_orbit_coupling_eV": 2.72, "spin_orbit_coupling_included": true, "bare_ionisation_energy_eV": 7.12, "bare_electron_affinity_eV": 3.67}, "film": {"formula": "Bi", "space_group": "R-3m", "lattice_lengths_A": [4.524, 4.524, 12.052], "face": "(0001)", "cells_in_the_ending": 1, "outer_planes_before_relaxing": "Bi, Bi at 1.6 Å", "note": "The lattice lengths are the unstrained crystal's, and the bare levels the strained film's.", "bare_work_function_eV": 4.11}, "fit": "12 cells of Bi(0001) on 2 of GeS₂(001), with [2-1-10] along [100], in 216.5 Å² and 264 atoms; the film is strained by +2.9% and −1.0% in the plane and −0.9% along its normal", "values": {"electron_barrier_eV": 0.52, "hole_barrier_eV": 2.94, "work_of_separation_J_per_m2": 0.22, "shortest_distance_across_A": 3.34, "interface_dipole_eV": -0.08}, "standard_errors": {"electron_barrier_eV": 0.13, "hole_barrier_eV": 0.13, "interface_dipole_eV": 0.13}, "definitions": {"electron_barrier_eV": "The substrate's conduction edge less the Fermi level.", "hole_barrier_eV": "The Fermi level less the substrate's valence edge.", "work_of_separation_J_per_m2": "The energy to part the interface into two relaxed slabs, with the film still strained.", "shortest_distance_across_A": "The shortest distance between an atom of the substrate and one of the film.", "interface_dipole_eV": "How far joining raises the film's levels against the substrate's, from where a common vacuum level puts them.", "standard_errors": "Rough allowances for tied endings, a field in a slab, charge in r²SCAN's bands or a semimetal's gap on the k-mesh. They aren't statistical, and leave out the method's own error."}, "search": ["the learned potential PET-MAD, with D3's dispersion, relaxed 32 placings, and has a work of separation of 0.31 J/m² for this one", "GeS₂ ends, before relaxing and in one cell of its face, in S₅, S at 0.5 Å, Ge₄S₂ at 1.3 Å, Ge₄S₂ at 2.2 Å", "Bi ends, before relaxing and in one cell of its face, in Bi, Bi at 1.6 Å"], "other_endings": [], "bonding": "shortest distance across 3.34 Å (Bi–S, the film's atom first); contacts within 1.17 times their covalent radii and 0.7 Å of both atoms' shortest: none", "structure": {"cell_A": [[13.433, 0.0, 0.0], [0.0, 16.117, 0.0], [0.0, 0.0, 48.0]], "symbols": "S S S S S S S Ge S Ge Ge Ge Ge Ge Ge S Ge S S S S S S S S S S S S S S Ge S Ge Ge Ge Ge Ge Ge S Ge S S S S S S S S S S S S S S Ge S Ge Ge Ge Ge Ge Ge S Ge S S S S S S S S S S S S S S Ge S Ge Ge Ge Ge Ge Ge S Ge S S S S S S S S S S S S S S Ge S Ge Ge Ge Ge Ge Ge S Ge S S S S S S S S S S S S S S Ge S Ge Ge Ge Ge Ge Ge S Ge S S S S S S S S S S S S S S Ge S Ge Ge Ge Ge Ge Ge S Ge S S S S S S S S S S S S S S Ge S Ge Ge Ge Ge Ge Ge S Ge S S S S S S S Bi Bi Bi Bi Bi Bi Bi Bi Bi Bi Bi Bi Bi Bi Bi Bi Bi Bi Bi Bi Bi Bi Bi Bi Bi Bi Bi Bi Bi Bi Bi Bi Bi Bi Bi Bi Bi Bi Bi Bi Bi Bi Bi Bi Bi Bi Bi Bi Bi Bi Bi Bi Bi Bi Bi Bi Bi Bi Bi Bi Bi Bi Bi Bi Bi Bi Bi Bi Bi Bi Bi Bi", "substrate_atoms": 192, "positions_from_the_learned_potential_A": [[4.19, 5.24, 7.39], [0.81, 5.28, 7.39], [2.17, 1.76, 7.54], [5.54, 8.61, 7.67], [1.5, 14.32, 7.74], [4.84, 12.15, 7.82], [4.79, 15.66, 8.66], [2.59, 16.02, 8.69], [1.43, 10.85, 8.73], [2.5, 5.55, 8.79], [5.95, 10.47, 8.8], [5.85, 4.9, 8.81], [1.46, 12.94, 9.48], [1.34, 2.41, 9.52], [4.8, 13.6, 9.5], [5.87, 2.81, 9.57], [4.72, 7.97, 9.65], [2.52, 7.59, 9.69], [2.47, 4.09, 10.46], [5.81, 6.24, 10.57], [1.76, 0.55, 10.67], [5.15, 9.83, 10.79], [6.5, 13.31, 10.89], [3.11, 13.29, 10.9], [4.13, 2.71, 13.18], [0.73, 2.72, 13.2], [2.06, 6.24, 13.27], [5.47, 15.53, 13.46], [1.42, 9.82, 13.47], [4.75, 11.99, 13.63], [4.7, 8.47, 14.36], [2.5, 8.1, 14.41], [1.36, 13.26, 14.51], [2.43, 2.44, 14.58], [5.88, 13.65, 14.59], [5.77, 3.1, 14.62], [1.38, 11.16, 15.24], [1.26, 5.59, 15.26], [4.72, 10.5, 15.27], [5.79, 5.2, 15.34], [4.64, 0.04, 15.44], [2.45, 0.41, 15.49], [2.4, 3.93, 16.22], [5.72, 1.76, 16.38], [1.68, 7.47, 16.4], [5.08, 14.3, 16.58], [6.42, 10.77, 16.65], [3.02, 10.77, 16.67], [4.04, 5.35, 18.91], [0.64, 5.34, 18.93], [1.98, 1.82, 19.0], [5.38, 8.65, 19.18], [1.33, 14.36, 19.2], [4.66, 12.19, 19.36], [4.61, 15.71, 20.09], [2.42, 16.08, 20.14], [1.27, 10.92, 20.24], [2.34, 5.62, 20.31], [5.8, 10.52, 20.32], [5.68, 4.96, 20.35], [1.29, 13.01, 20.97], [1.18, 2.46, 20.99], [4.63, 13.68, 21.0], [5.7, 2.86, 21.07], [4.56, 8.02, 21.17], [2.36, 7.65, 21.22], [2.31, 4.13, 21.95], [5.64, 6.3, 22.11], [1.59, 0.59, 22.13], [5.0, 9.88, 22.31], [6.33, 13.4, 22.38], [2.93, 13.41, 22.4], [3.96, 2.85, 24.65], [0.56, 2.93, 24.68], [1.84, 6.32, 24.84], [5.32, 15.57, 24.92], [1.26, 9.91, 25.0], [4.65, 12.0, 25.12], [4.49, 8.49, 25.99], [2.29, 8.17, 25.97], [1.2, 13.37, 25.94], [2.26, 2.57, 26.05], [5.72, 13.71, 26.08], [5.6, 3.19, 26.09], [1.22, 11.3, 26.71], [1.05, 5.67, 26.82], [4.56, 10.56, 26.78], [5.65, 5.28, 26.85], [4.42, 0.13, 26.85], [2.23, 0.51, 26.88], [2.24, 4.01, 27.76], [5.51, 1.82, 27.84], [1.43, 7.55, 27.96], [4.79, 14.39, 28.03], [6.26, 10.74, 28.19], [2.88, 11.02, 28.18], [10.91, 5.24, 7.39], [7.53, 5.28, 7.39], [8.88, 1.76, 7.54], [12.26, 8.61, 7.67], [8.21, 14.32, 7.74], [11.56, 12.15, 7.82], [11.51, 15.66, 8.66], [9.31, 16.02, 8.69], [8.15, 10.85, 8.73], [9.22, 5.55, 8.79], [12.67, 10.47, 8.8], [12.57, 4.9, 8.81], [8.18, 12.94, 9.48], [8.06, 2.41, 9.52], [11.52, 13.6, 9.5], [12.59, 2.81, 9.57], [11.44, 7.97, 9.65], [9.24, 7.59, 9.69], [9.19, 4.09, 10.46], [12.52, 6.24, 10.57], [8.48, 0.55, 10.67], [11.86, 9.83, 10.79], [13.21, 13.31, 10.89], [9.83, 13.29, 10.9], [10.84, 2.71, 13.18], [7.44, 2.72, 13.2], [8.78, 6.24, 13.27], [12.19, 15.53, 13.46], [8.14, 9.82, 13.47], [11.46, 11.99, 13.63], [11.42, 8.47, 14.36], [9.22, 8.1, 14.41], [8.07, 13.26, 14.51], [9.14, 2.44, 14.58], [12.6, 13.65, 14.59], [12.48, 3.1, 14.62], [8.09, 11.16, 15.24], [7.98, 5.59, 15.26], [11.43, 10.5, 15.27], [12.5, 5.2, 15.34], [11.36, 0.04, 15.44], [9.16, 0.41, 15.49], [9.11, 3.93, 16.22], [12.44, 1.76, 16.38], [8.39, 7.47, 16.4], [11.8, 14.3, 16.58], [13.13, 10.77, 16.65], [9.73, 10.77, 16.67], [10.76, 5.35, 18.91], [7.36, 5.34, 18.93], [8.69, 1.82, 19.0], [12.1, 8.65, 19.18], [8.05, 14.36, 19.2], [11.38, 12.19, 19.36], [11.33, 15.71, 20.09], [9.13, 16.08, 20.14], [7.99, 10.92, 20.24], [9.06, 5.62, 20.31], [12.51, 10.52, 20.32], [12.4, 4.96, 20.35], [8.01, 13.01, 20.97], [7.89, 2.46, 20.99], [11.35, 13.68, 21.0], [12.42, 2.86, 21.07], [11.27, 8.02, 21.17], [9.08, 7.65, 21.22], [9.03, 4.13, 21.95], [12.36, 6.3, 22.11], [8.31, 0.59, 22.13], [11.71, 9.88, 22.31], [13.05, 13.4, 22.38], [9.65, 13.41, 22.4], [10.66, 2.8, 24.66], [7.27, 2.77, 24.69], [8.66, 6.26, 24.76], [11.98, 15.6, 24.9], [7.98, 9.84, 24.98], [11.28, 12.05, 25.1], [11.31, 8.52, 25.84], [9.11, 8.13, 25.88], [7.91, 13.31, 26.15], [8.97, 2.47, 26.06], [12.44, 13.73, 26.01], [12.3, 3.21, 26.08], [7.92, 11.18, 26.75], [7.85, 5.62, 26.74], [11.3, 10.55, 26.72], [12.3, 5.26, 26.95], [11.19, 0.1, 26.89], [9.0, 0.45, 26.99], [8.91, 3.92, 27.74], [12.31, 1.82, 27.81], [8.35, 7.46, 27.89], [11.69, 14.37, 28.03], [12.97, 10.91, 28.14], [9.6, 10.77, 28.15], [5.45, 15.78, 40.61], [3.21, 14.41, 39.03], [5.44, 12.99, 36.5], [5.44, 15.65, 34.93], [5.43, 10.21, 32.52], [5.46, 12.87, 30.96], [5.45, 7.72, 40.61], [3.21, 6.35, 39.03], [5.44, 4.93, 36.5], [5.44, 7.59, 34.94], [5.45, 2.16, 32.35], [5.45, 4.8, 30.78], [3.21, 11.75, 40.61], [0.97, 10.38, 39.03], [3.21, 8.96, 36.5], [3.2, 11.62, 34.94], [3.23, 6.14, 32.4], [3.27, 8.81, 30.86], [0.97, 15.78, 40.61], [12.16, 14.41, 39.03], [0.97, 12.99, 36.5], [0.97, 15.65, 34.94], [0.99, 10.21, 32.36], [0.97, 12.9, 30.84], [3.21, 3.69, 40.61], [0.97, 2.32, 39.03], [3.21, 0.9, 36.5], [3.21, 3.56, 34.93], [3.19, 14.28, 32.42], [3.2, 0.79, 30.8], [0.97, 7.72, 40.61], [12.16, 6.35, 39.03], [0.97, 4.93, 36.5], [0.97, 7.59, 34.93], [0.98, 2.16, 32.4], [0.93, 4.84, 30.87], [12.16, 11.75, 40.61], [9.92, 10.38, 39.03], [12.16, 8.96, 36.5], [12.16, 11.62, 34.93], [12.16, 6.22, 32.47], [12.13, 8.84, 30.86], [9.92, 15.78, 40.61], [7.68, 14.41, 39.03], [9.92, 12.99, 36.5], [9.92, 15.65, 34.94], [9.94, 10.23, 32.48], [9.91, 12.89, 30.91], [12.16, 3.69, 40.61], [9.92, 2.32, 39.03], [12.16, 0.9, 36.5], [12.16, 3.56, 34.93], [12.17, 14.2, 32.48], [12.15, 0.74, 30.93], [9.92, 7.72, 40.61], [7.68, 6.35, 39.03], [9.92, 4.93, 36.5], [9.92, 7.59, 34.94], [9.9, 2.17, 32.41], [9.95, 4.85, 30.86], [7.69, 11.75, 40.61], [5.45, 10.38, 39.03], [7.68, 8.96, 36.5], [7.68, 11.62, 34.94], [7.67, 6.15, 32.41], [7.68, 8.87, 30.96], [7.69, 3.69, 40.61], [5.45, 2.32, 39.03], [7.68, 0.9, 36.5], [7.68, 3.57, 34.93], [7.7, 14.3, 32.46], [7.69, 0.79, 30.8]], "relaxed_positions_A": [[4.19, 5.24, 7.39], [0.81, 5.28, 7.39], [2.17, 1.76, 7.54], [5.54, 8.61, 7.67], [1.5, 14.32, 7.74], [4.84, 12.15, 7.82], [4.79, 15.66, 8.66], [2.59, 16.02, 8.69], [1.43, 10.85, 8.73], [2.5, 5.55, 8.79], [5.95, 10.47, 8.8], [5.85, 4.9, 8.81], [1.46, 12.94, 9.48], [1.34, 2.41, 9.52], [4.8, 13.6, 9.5], [5.87, 2.81, 9.57], [4.72, 7.97, 9.65], [2.52, 7.59, 9.69], [2.47, 4.09, 10.46], [5.81, 6.24, 10.57], [1.76, 0.55, 10.67], [5.15, 9.83, 10.79], [6.5, 13.31, 10.89], [3.11, 13.29, 10.9], [4.13, 2.71, 13.18], [0.73, 2.72, 13.2], [2.06, 6.24, 13.27], [5.47, 15.53, 13.46], [1.42, 9.82, 13.47], [4.75, 11.99, 13.63], [4.7, 8.47, 14.36], [2.5, 8.1, 14.41], [1.36, 13.26, 14.51], [2.43, 2.44, 14.58], [5.88, 13.65, 14.59], [5.77, 3.1, 14.62], [1.38, 11.16, 15.24], [1.26, 5.59, 15.26], [4.72, 10.5, 15.27], [5.79, 5.2, 15.34], [4.64, 0.04, 15.44], [2.45, 0.41, 15.49], [2.4, 3.93, 16.22], [5.72, 1.76, 16.38], [1.68, 7.47, 16.4], [5.08, 14.3, 16.58], [6.42, 10.77, 16.65], [3.02, 10.77, 16.67], [4.04, 5.35, 18.91], [0.64, 5.34, 18.93], [1.98, 1.82, 19.0], [5.38, 8.65, 19.18], [1.33, 14.36, 19.2], [4.66, 12.19, 19.36], [4.61, 15.71, 20.09], [2.42, 16.08, 20.14], [1.27, 10.92, 20.24], [2.34, 5.62, 20.31], [5.8, 10.52, 20.32], [5.68, 4.96, 20.35], [1.29, 13.01, 20.97], [1.18, 2.46, 20.99], [4.63, 13.68, 21.0], [5.7, 2.86, 21.07], [4.56, 8.02, 21.17], [2.36, 7.65, 21.22], [2.31, 4.13, 21.95], [5.64, 6.3, 22.11], [1.59, 0.59, 22.13], [5.0, 9.88, 22.31], [6.33, 13.4, 22.38], [2.93, 13.41, 22.4], [3.96, 2.83, 24.59], [0.55, 2.93, 24.62], [1.85, 6.3, 24.84], [5.34, 15.56, 24.91], [1.23, 9.89, 25.0], [4.62, 12.02, 25.11], [4.48, 8.51, 25.92], [2.28, 8.16, 25.97], [1.19, 13.35, 25.89], [2.25, 2.57, 26.0], [5.71, 13.71, 26.09], [5.6, 3.18, 26.03], [1.21, 11.3, 26.72], [1.05, 5.65, 26.83], [4.55, 10.56, 26.77], [5.66, 5.29, 26.73], [4.41, 0.12, 26.83], [2.21, 0.49, 26.79], [2.21, 3.95, 27.74], [5.48, 1.84, 27.81], [1.45, 7.53, 27.96], [4.8, 14.41, 28.04], [6.26, 10.73, 28.17], [2.86, 10.98, 28.17], [10.91, 5.24, 7.39], [7.53, 5.28, 7.39], [8.88, 1.76, 7.54], [12.26, 8.61, 7.67], [8.21, 14.32, 7.74], [11.56, 12.15, 7.82], [11.51, 15.66, 8.66], [9.31, 16.02, 8.69], [8.15, 10.85, 8.73], [9.22, 5.55, 8.79], [12.67, 10.47, 8.8], [12.57, 4.9, 8.81], [8.18, 12.94, 9.48], [8.06, 2.41, 9.52], [11.52, 13.6, 9.5], [12.59, 2.81, 9.57], [11.44, 7.97, 9.65], [9.24, 7.59, 9.69], [9.19, 4.09, 10.46], [12.52, 6.24, 10.57], [8.48, 0.55, 10.67], [11.86, 9.83, 10.79], [13.21, 13.31, 10.89], [9.83, 13.29, 10.9], [10.84, 2.71, 13.18], [7.44, 2.72, 13.2], [8.78, 6.24, 13.27], [12.19, 15.53, 13.46], [8.14, 9.82, 13.47], [11.46, 11.99, 13.63], [11.42, 8.47, 14.36], [9.22, 8.1, 14.41], [8.07, 13.26, 14.51], [9.14, 2.44, 14.58], [12.6, 13.65, 14.59], [12.48, 3.1, 14.62], [8.09, 11.16, 15.24], [7.98, 5.59, 15.26], [11.43, 10.5, 15.27], [12.5, 5.2, 15.34], [11.36, 0.04, 15.44], [9.16, 0.41, 15.49], [9.11, 3.93, 16.22], [12.44, 1.76, 16.38], [8.39, 7.47, 16.4], [11.8, 14.3, 16.58], [13.13, 10.77, 16.65], [9.73, 10.77, 16.67], [10.76, 5.35, 18.91], [7.36, 5.34, 18.93], [8.69, 1.82, 19.0], [12.1, 8.65, 19.18], [8.05, 14.36, 19.2], [11.38, 12.19, 19.36], [11.33, 15.71, 20.09], [9.13, 16.08, 20.14], [7.99, 10.92, 20.24], [9.06, 5.62, 20.31], [12.51, 10.52, 20.32], [12.4, 4.96, 20.35], [8.01, 13.01, 20.97], [7.89, 2.46, 20.99], [11.35, 13.68, 21.0], [12.42, 2.86, 21.07], [11.27, 8.02, 21.17], [9.08, 7.65, 21.22], [9.03, 4.13, 21.95], [12.36, 6.3, 22.11], [8.31, 0.59, 22.13], [11.71, 9.88, 22.31], [13.05, 13.4, 22.38], [9.65, 13.41, 22.4], [10.65, 2.8, 24.63], [7.27, 2.73, 24.63], [8.71, 6.24, 24.73], [12.0, 15.61, 24.9], [7.98, 9.82, 24.95], [11.27, 12.06, 25.09], [11.31, 8.52, 25.78], [9.12, 8.12, 25.86], [7.9, 13.28, 26.09], [8.96, 2.46, 26.03], [12.44, 13.73, 26.02], [12.3, 3.2, 26.05], [7.92, 11.15, 26.73], [7.87, 5.61, 26.71], [11.3, 10.55, 26.71], [12.29, 5.26, 26.89], [11.21, 0.11, 26.91], [9.01, 0.44, 26.95], [8.9, 3.9, 27.72], [12.29, 1.85, 27.82], [8.32, 7.46, 27.85], [11.7, 14.37, 28.04], [12.96, 10.93, 28.13], [9.59, 10.73, 28.13], [5.45, 15.78, 40.64], [3.21, 14.41, 39.05], [5.45, 12.99, 36.52], [5.45, 15.65, 34.94], [5.44, 10.19, 32.62], [5.47, 12.83, 31.01], [5.45, 7.72, 40.64], [3.21, 6.35, 39.05], [5.45, 4.93, 36.52], [5.45, 7.59, 34.95], [5.45, 2.14, 32.41], [5.45, 4.8, 30.81], [3.21, 11.75, 40.64], [0.97, 10.38, 39.05], [3.21, 8.96, 36.52], [3.2, 11.62, 34.94], [3.24, 6.13, 32.47], [3.31, 8.8, 30.91], [0.97, 15.78, 40.64], [12.17, 14.41, 39.05], [0.97, 12.99, 36.52], [0.98, 15.66, 34.94], [0.99, 10.19, 32.39], [0.98, 12.91, 30.85], [3.21, 3.69, 40.64], [0.97, 2.32, 39.05], [3.21, 0.91, 36.52], [3.21, 3.56, 34.94], [3.2, 14.26, 32.49], [3.22, 0.76, 30.81], [0.97, 7.72, 40.64], [12.17, 6.35, 39.05], [0.97, 4.93, 36.52], [0.98, 7.6, 34.94], [0.99, 2.15, 32.41], [0.92, 4.87, 30.89], [12.17, 11.75, 40.64], [9.93, 10.38, 39.05], [12.17, 8.96, 36.52], [12.17, 11.62, 34.94], [12.16, 6.21, 32.56], [12.12, 8.8, 30.87], [9.93, 15.78, 40.64], [7.69, 14.41, 39.05], [9.93, 12.99, 36.52], [9.93, 15.65, 34.94], [9.95, 10.22, 32.55], [9.91, 12.89, 30.97], [12.17, 3.69, 40.64], [9.93, 2.32, 39.05], [12.17, 0.91, 36.52], [12.17, 3.56, 34.94], [12.19, 14.18, 32.55], [12.13, 0.7, 30.95], [9.93, 7.72, 40.64], [7.69, 6.35, 39.05], [9.93, 4.93, 36.52], [9.93, 7.59, 34.94], [9.89, 2.16, 32.47], [9.97, 4.85, 30.91], [7.69, 11.75, 40.64], [5.45, 10.38, 39.05], [7.69, 8.96, 36.52], [7.69, 11.62, 34.95], [7.67, 6.14, 32.49], [7.68, 8.87, 31.01], [7.69, 3.69, 40.64], [5.45, 2.32, 39.05], [7.69, 0.91, 36.52], [7.69, 3.57, 34.94], [7.69, 14.29, 32.56], [7.7, 0.76, 30.84]], "largest_force_eV_per_A": 0.016}, "notes_on_the_results": {"warnings": ["Bi has few states at its Fermi level, which its faces, strain or doping can therefore move, and it's calculated without spin–orbit coupling. On this k-mesh its slab shows a gap of 0.26 eV, within which that level is unsure, and the standard errors allow half of it."]}, "run_times": ["structure search with the learned potential PET-MAD and D3 (264 atoms): 766 s on 16 vCPUs (AMD EPYC).", "r²SCAN+rVV10 potentials and edges of a bulk crystal in our DFT code (48 atoms): 17 s on 16 vCPUs (AMD EPYC).", "HSE06 band edges of a bulk crystal in our DFT code (48 atoms): 70 s on 60 vCPUs (Intel Xeon).", "r²SCAN+rVV10 relaxation of a slab in our DFT code (264 atoms): 1,020 s on 60 vCPUs (Intel Xeon).", "r²SCAN+rVV10 single point of a slab in our DFT code (264 atoms): 322 s on 60 vCPUs (Intel Xeon).", "r²SCAN+rVV10 relaxation of a slab in our DFT code, 2 runs (72 to 192 atoms): 133 to 138 s each on 16 vCPUs (AMD EPYC).", "r²SCAN+rVV10 single point of a slab in our DFT code, 2 runs (72 to 192 atoms): 82 to 124 s each on 16 vCPUs (AMD EPYC)."]}